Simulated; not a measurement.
{"formula": "Ca2NbO3N", "space_group": "Cmc2_1", "property": "orbital make-up of the electronic states", "method": {"name": "r²SCAN, with Löwdin's projections of the states", "program": "our DFT code", "known_error": "In our tests on 61 crystals, our DFT code and VASP agreed within 0.05 eV on a centre and 1 point on a share nine times in ten, but another choice of orbitals often changes a share by 10 to 60% of itself, and typically moves a centre by 0.1 eV, or by 0.3 for an early metal's d and 0.7 for a metal's p."}, "notes": ["Our DFT code projects the states on free atoms' orbitals, made orthogonal by Löwdin's method, and our own script averages over energy, so counts and shares are approximate.", "A shell's centre is the mean energy of the middle 80% of its filled states, over all its element's atoms, and its marks are the means around their 10% and 90% points. Its count includes its share of the bonds, so a formally empty shell has one too.", "What a shell has below the lowest energy that is counted, as in the 2s bands of N, O and F, is left out, so its count can be short.", "Energies are from the valence-band top, and states are counted down to −12 eV. A shell may have gaps between its marks, so its centre is a mean and needn't be a level. Weight in a distant band can pull a mark far out, and the centre too.", "The shares of the highest filled and the lowest empty state are means over any states that are degenerate with them. Those within 0.3 eV can differ, since a flatter band nearby can outweigh that state.", "The rest of the states lies in shells that aren't named, such as most elements' outer s, or in no orbital, as between the atoms. Most metals' empty p shells aren't projected on, so their neighbours' counts and shares take in part of that weight.", "The empty d shell of Ca is projected on for the shares, and not for the counts.", "The d shell of Ca is wide enough to take in part of the neighbours' states, so its weight in the filled states can be too high.", "The remaining notes are on the crystal's structure and ground state.", "In a wide-gap oxide of Ti, V, Nb, Ta, Mo or W, the gap in r²SCAN is typically 0 to 15% below the measured edge of absorption, by our tests."], "structure": {"cell": {"a": 11.104, "b": 6.1, "c": 5.836}, "sites": [["Ca", "8b", 0.148, 0.155, 0], ["Nb", "4a", 0, 0.3088, 0.4592], ["O", "4a", 0, 0.08, 0.7026], ["O", "8b", 0.1695, 0.2167, 0.398], ["N", "4a", 0, 0.4299, 0.1207]], "relaxed_in": "r²SCAN", "starting_structure": "a guess, made by putting other elements into another crystal's structure, and relaxing or resizing it with learned potentials"}, "values": {"filled_shells": {"Nb 4d": {"electrons_per_atom": 2.7, "centre_eV": -3.05, "lower_mark_eV": -3.8, "upper_mark_eV": -1.2}, "O 2p": {"electrons_per_atom": 5.2, "centre_eV": -2.08, "lower_mark_eV": -3.6, "upper_mark_eV": -0.6}, "N 2p": {"electrons_per_atom": 4.2, "centre_eV": -1.34, "lower_mark_eV": -3.4, "upper_mark_eV": -0.1}}, "shares_within_0.3_eV_of_the_valence_band_top_percent": {"N 2p": 52, "O 2p": 36, "Nb 4d": 5, "Ca 3d": 4, "the rest": 3}, "shares_within_0.3_eV_of_the_conduction_band_bottom_percent": {"Nb 4d": 67, "O 2p": 13, "Ca 3d": 11, "N 2p": 2, "the rest": 7}, "shares_of_the_highest_filled_state_percent": {"N 2p": 48, "O 2p": 42, "Nb 4d": 4, "Ca 3d": 3, "the rest": 2}, "shares_of_the_lowest_empty_state_percent": {"Nb 4d": 61, "Ca 3d": 19, "O 2p": 6, "N 2p": 4, "the rest": 10}}, "ground_state": {"method": "r²SCAN", "program": "our DFT code", "energy_above_hull_meV_per_atom": 2, "magnetic_order": "none"}, "run_times": {"this_property": ["Our DFT code, r²SCAN single point with density of states, 2 runs (14 atoms, 5×5×5 k-mesh, 1,210-point k-mesh for the density of states): 37 to 58 s each on 16 vCPUs (AMD EPYC).", "Of these, the runs added for the analysis of the shells (methods run: r²SCAN) used 9.9 vCPU-minutes.", "Of these, the runs added for the analysis of the band edges (methods run: r²SCAN) used 15 vCPU-minutes.", "A calculation may also rest on runs that weren't added for it."]}}